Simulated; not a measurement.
{"material": "F-43m AlAs(100) on R-3m Ba₂NF(10-14)", "family": "junctions of semiconductors and insulators", "design": {"substrate": "Ba2NF", "film": "AlAs", "fit": 1}, "method": "One abrupt interface between two stoichiometric slabs in vacuum, at 0 K, with the film strained to the substrate. Indices are on the axes of each space group's standard setting. Each crystal was relaxed beforehand in r²SCAN+rVV10 in VASP. The learned potential PET-MAD ranked its faces and endings, and with D3 chose the arrangement, and but for magnetic metals and some other magnets set the film's thinning and inner displacements and each slab's far face, which DFT holds as they are. r²SCAN+rVV10 in our DFT code (PAW, 480 eV, dipole correction) relaxed up to 6 Å on each side of the interface, and the same atoms of each slab alone, for up to three pairs of endings. The values are those of the pair with the highest work of separation less the cost of its two cuts, which is the potential's less what the bare slabs gain in DFT. Band edges are those of the unstrained bulk crystals in HSE06, plus any spin–orbit shift from r²SCAN in VASP, lined up by the atoms' potentials in each slab's middle, and followed to the interface along any field there.", "check_against_measurements": {"summary": "The valence offsets were compared with published measurements on 103 pairs, whatever face was measured, and the conduction offsets on 40, many of them derived from measured gaps. They were 0.91 and 0.93 eV off (root mean square). Half of the valence offsets were within 0.38 eV, but 19 missed by over 1 eV, and the worst by 3.9 eV. Sorted afterwards, those with a face that is said to be made neutral by a partly filled plane, or with a warning of a field, did no better than predicting no change, and those with a gap of over 6 eV were about 1.2 eV off. The work and the dipole are unchecked. About a fifth of the library was added after this comparison: most of its magnets, ordered alloys and semimetals, every crystal of over 24 atoms, and those with Pr, Nd or a noble gas.", "properties": {"valence offset": {"bar": "missed, with a mean error in a change of 0.92 eV, against a bar of 0.35 and 1.76 for predicting no change", "least_change_taken_as_resolved": "0.95 eV"}, "conduction offset": {"bar": "missed, with a mean error in a change of 0.70 eV, against a bar of 0.35 and 1.42 for predicting no change", "least_change_taken_as_resolved": "0.95 eV"}}}, "known_limit": "Our DFT code often warns that a k-mesh, which is shifted off Γ, lacks the crystal's symmetry. For 107 bulk crystals with that warning, the HSE06 gaps were within 0.1 eV of VASP's. Its effect on the slabs is untested.", "warnings": ["Nothing tests how far the two crystals would react in time, or whether this interface could be grown. Other faces, endings or oxygen contents can give very different values."], "caution": "Some of these results are doubtful; see the notes after them.", "substrate": {"formula": "Ba2NF", "space_group": "R-3m", "lattice_lengths_A": [3.977, 3.977, 19.709], "face": "(10-14)", "cells_in_the_ending": 1, "outer_planes_before_relaxing": "Ba₂NF, Ba₂NF at 2.9 Å", "on_the_relaxed_bare_face": "each element's outermost atom lies at a depth of 0.0 Å for Ba, 0.2 Å for F and 0.4 Å for N", "hse06_gap_eV": 1.84, "r2scan_rvv10_gap_without_spin_orbit_coupling_eV": 1.1, "spin_orbit_coupling_included": true, "bare_ionisation_energy_eV": 2.83, "bare_electron_affinity_eV": 0.99}, "film": {"formula": "AlAs", "space_group": "F-43m", "lattice_lengths_A": [5.667, 5.667, 5.667], "face": "(100)", "cells_in_the_ending": 2, "outer_planes_before_relaxing": "Al, As₂ at 1.4 Å, Al₂ at 2.8 Å", "on_the_relaxed_bare_face": "each element's outermost atom lies at a depth of 0.0 Å for As and 0.1 Å for Al", "note": "The lattice lengths are the unstrained crystal's, and the bare levels the strained film's.", "hse06_gap_eV": 1.98, "r2scan_rvv10_gap_without_spin_orbit_coupling_eV": 1.76, "spin_orbit_coupling_included": true, "bare_ionisation_energy_eV": 5.66, "bare_electron_affinity_eV": 3.68}, "fit": "4 cells of AlAs(100) on 2 of Ba₂NF(10-14), with [01-1] along [1-210], in 63.7 Å² and 120 atoms; the film is strained by +0.0% and −0.8% in the plane and +0.4% along its normal", "values": {"valence_offset_eV": 0.81, "conduction_offset_eV": 0.95, "work_of_separation_J_per_m2": 1.64, "shortest_distance_across_A": 1.89, "interface_dipole_eV": 3.64, "alignment": "staggered (type II), with the lower conduction edge in Ba₂NF and the higher valence edge in AlAs"}, "standard_errors": {}, "definitions": {"valence_offset_eV": "The film's valence edge less the substrate's.", "conduction_offset_eV": "The film's conduction edge less the substrate's.", "work_of_separation_J_per_m2": "The energy to part the interface into two relaxed slabs, with the film still strained.", "shortest_distance_across_A": "The shortest distance between an atom of the substrate and one of the film.", "interface_dipole_eV": "How far joining raises the film's levels against the substrate's, from where a common vacuum level puts them."}, "search": ["the learned potential PET-MAD, with D3's dispersion, relaxed 32 placings of 2 pairs of endings, and has a work of separation of 1.73 J/m² for this one", "Ba₂NF ends, before relaxing and in one cell of its face, in Ba₂NF, Ba₂NF at 2.9 Å", "AlAs(100) is made neutral by a partly filled outer plane, and ends, before relaxing and in 2 cells of its face, in Al, As₂ at 1.4 Å, Al₂ at 2.8 Å"], "other_endings": ["in the same DFT with AlAs ending in As, Al₂ at 1.4 Å, As₂ at 2.8 Å, which ranks 0.78 J/m² behind: valence offset −0.68 eV, conduction offset −0.54 eV, dipole +3.14 eV and work of separation 1.17 J/m², with a bare ionisation energy of 6.66 eV for AlAs and As–N nearest across (its joined cell's furthest atom, of F, moved 0.71 Å; less sure, for states deep in a bare slab's gap)"], "bonding": "shortest distance across 1.89 Å (Al–N, the film's atom first); contacts within 1.17 times their covalent radii and 0.7 Å of both atoms' shortest: Al–N 3.1 per nm² at 1.89 Å, As–Ba 6.3 per nm² at 3.02–3.09 Å", "structure": {"cell_A": [[7.954, 0.0, 0.0], [0.0, 8.015, 0.0], [0.0, 0.0, 53.76]], "symbols": "Ba N F Ba Ba N F Ba Ba N F Ba Ba N F Ba Ba N F Ba Ba N F Ba Ba N F Ba Ba N F Ba Ba N F Ba Ba N F Ba Ba N F Ba Ba N F Ba Ba N F Ba Ba N F Ba Ba N F Ba Ba N F Ba Al As As Al Al As As Al Al As As Al Al As As Al Al As As Al Al As As Al Al As As Al Al As As Al Al As As Al Al As As Al Al As As Al Al As As Al Al As As Al Al As As Al", "substrate_atoms": 64, "positions_from_the_learned_potential_A": [[0.0, 0.51, 6.74], [1.99, 2.2, 7.09], [2.0, 6.34, 6.93], [3.97, 4.15, 6.97], [1.98, 2.36, 9.63], [3.98, 4.27, 9.65], [3.98, 0.23, 9.54], [1.99, 6.12, 9.76], [0.0, 4.28, 12.46], [1.99, 6.17, 12.54], [1.99, 2.16, 12.54], [3.98, 0.04, 12.62], [1.99, 6.25, 15.28], [3.98, 0.12, 15.36], [3.98, 4.13, 15.36], [1.99, 2.01, 15.44], [0.0, 0.21, 18.1], [1.99, 2.1, 18.18], [1.99, 6.1, 18.18], [3.98, 3.98, 18.26], [1.99, 2.18, 20.92], [3.98, 4.07, 21.0], [3.98, 0.06, 21.0], [1.99, 5.96, 21.08], [0.0, 4.12, 23.69], [1.99, 6.07, 23.88], [2.0, 1.98, 23.97], [3.98, 7.82, 24.03], [1.98, 5.85, 26.69], [0.02, 7.88, 26.99], [0.01, 3.77, 26.41], [1.99, 1.8, 26.79], [3.98, 0.51, 6.74], [5.97, 2.2, 7.09], [5.98, 6.34, 6.93], [7.95, 4.15, 6.97], [5.96, 2.36, 9.63], [7.95, 4.27, 9.65], [0.01, 0.23, 9.54], [5.96, 6.12, 9.76], [3.98, 4.28, 12.46], [5.97, 6.17, 12.54], [5.97, 2.16, 12.54], [7.95, 0.04, 12.62], [5.97, 6.25, 15.28], [7.95, 0.12, 15.36], [7.95, 4.13, 15.36], [5.97, 2.01, 15.44], [3.98, 0.21, 18.1], [5.97, 2.1, 18.18], [5.97, 6.1, 18.18], [7.95, 3.98, 18.26], [5.97, 2.18, 20.92], [7.95, 4.07, 21.0], [7.95, 0.06, 21.0], [5.97, 5.96, 21.08], [3.98, 4.12, 23.69], [5.97, 6.07, 23.88], [5.97, 1.98, 23.97], [7.95, 7.82, 24.03], [5.95, 5.85, 26.69], [3.99, 7.88, 26.99], [3.99, 3.77, 26.41], [5.96, 1.81, 26.79], [2.03, 3.87, 46.84], [2.03, 6.16, 47.02], [6.01, 5.59, 47.02], [4.02, 5.87, 45.53], [0.04, 5.87, 45.54], [0.06, 3.86, 44.09], [0.03, 7.87, 44.09], [2.03, 3.87, 42.66], [2.03, 7.88, 42.66], [2.03, 5.87, 41.24], [6.01, 5.87, 41.24], [0.04, 1.86, 39.82], [0.04, 5.87, 39.82], [0.04, 3.87, 38.4], [0.04, 7.88, 38.4], [2.03, 3.87, 36.97], [2.03, 7.88, 36.97], [2.03, 5.87, 35.55], [6.01, 5.87, 35.55], [0.04, 1.93, 34.13], [0.04, 5.82, 34.13], [0.05, 3.88, 32.57], [0.04, 7.88, 32.87], [6.0, 7.88, 31.51], [6.01, 3.88, 31.07], [2.03, 6.16, 29.81], [6.0, 6.16, 29.81], [0.01, 7.83, 28.85], [6.01, 7.88, 46.84], [6.01, 2.15, 47.02], [2.03, 1.58, 47.02], [0.04, 1.86, 45.53], [4.02, 1.86, 45.54], [4.03, 7.87, 44.09], [4.0, 3.87, 44.09], [6.01, 7.88, 42.66], [6.01, 3.87, 42.66], [6.01, 1.86, 41.24], [2.03, 1.86, 41.24], [4.02, 5.87, 39.82], [4.02, 1.86, 39.82], [4.02, 7.88, 38.4], [4.02, 3.87, 38.4], [6.01, 7.88, 36.97], [6.01, 3.87, 36.97], [6.01, 1.86, 35.55], [2.03, 1.86, 35.55], [4.02, 5.81, 34.13], [4.02, 1.93, 34.13], [4.01, 7.88, 32.88], [4.02, 3.88, 32.57], [2.04, 3.88, 31.07], [2.02, 7.88, 31.51], [6.01, 1.61, 29.84], [2.03, 1.61, 29.84], [3.99, 7.83, 28.85]], "relaxed_positions_A": [[0.0, 0.51, 6.74], [1.99, 2.2, 7.09], [2.0, 6.34, 6.93], [3.97, 4.15, 6.97], [1.98, 2.36, 9.63], [3.98, 4.27, 9.65], [3.98, 0.23, 9.54], [1.99, 6.12, 9.76], [0.0, 4.28, 12.46], [1.99, 6.17, 12.54], [1.99, 2.16, 12.54], [3.98, 0.04, 12.62], [1.99, 6.25, 15.28], [3.98, 0.12, 15.36], [3.98, 4.13, 15.36], [1.99, 2.01, 15.44], [0.0, 0.21, 18.1], [1.99, 2.1, 18.18], [1.99, 6.1, 18.18], [3.98, 3.98, 18.26], [1.99, 2.18, 20.92], [3.98, 4.07, 21.0], [3.98, 0.06, 21.0], [1.99, 5.96, 21.08], [0.0, 4.12, 23.7], [2.0, 6.07, 23.83], [2.0, 1.98, 23.9], [3.98, 7.84, 24.05], [1.99, 5.84, 26.73], [0.02, 7.89, 26.95], [0.01, 3.78, 26.36], [2.0, 1.82, 26.79], [3.98, 0.51, 6.74], [5.97, 2.2, 7.09], [5.98, 6.34, 6.93], [7.95, 4.15, 6.97], [5.96, 2.36, 9.63], [7.95, 4.27, 9.65], [0.01, 0.23, 9.54], [5.96, 6.12, 9.76], [3.98, 4.28, 12.46], [5.97, 6.17, 12.54], [5.97, 2.16, 12.54], [7.95, 0.04, 12.62], [5.97, 6.25, 15.28], [7.95, 0.12, 15.36], [7.95, 4.13, 15.36], [5.97, 2.01, 15.44], [3.98, 0.21, 18.1], [5.97, 2.1, 18.18], [5.97, 6.1, 18.18], [7.95, 3.98, 18.26], [5.97, 2.18, 20.92], [7.95, 4.07, 21.0], [7.95, 0.06, 21.0], [5.97, 5.96, 21.08], [3.98, 4.12, 23.7], [5.97, 6.07, 23.83], [5.97, 1.98, 23.9], [7.96, 7.84, 24.05], [5.97, 5.84, 26.72], [3.99, 7.89, 26.95], [3.99, 3.78, 26.36], [5.98, 1.82, 26.79], [2.02, 3.9, 46.84], [2.02, 6.19, 47.02], [6.0, 5.63, 47.02], [4.01, 5.9, 45.53], [0.03, 5.9, 45.54], [0.05, 3.9, 44.09], [0.02, 7.91, 44.09], [2.02, 3.9, 42.66], [2.02, 7.91, 42.66], [2.02, 5.91, 41.24], [6.0, 5.91, 41.24], [0.03, 1.9, 39.82], [0.03, 5.91, 39.82], [0.03, 3.9, 38.4], [0.03, 7.91, 38.4], [2.02, 3.9, 36.97], [2.02, 7.91, 36.97], [2.02, 5.91, 35.55], [6.0, 5.91, 35.55], [0.03, 1.97, 34.12], [0.03, 5.85, 34.12], [0.03, 3.91, 32.54], [0.03, 7.92, 32.86], [5.99, 7.92, 31.49], [5.99, 3.9, 31.04], [2.01, 6.19, 29.79], [5.99, 6.19, 29.79], [0.02, 7.86, 28.84], [6.0, 7.91, 46.84], [6.0, 2.18, 47.02], [2.02, 1.62, 47.02], [0.03, 1.9, 45.53], [4.01, 1.9, 45.54], [4.02, 7.91, 44.09], [3.99, 3.9, 44.09], [6.0, 7.91, 42.66], [6.0, 3.9, 42.66], [6.0, 1.9, 41.24], [2.02, 1.9, 41.24], [4.01, 5.91, 39.82], [4.01, 1.9, 39.82], [4.01, 7.91, 38.4], [4.01, 3.9, 38.4], [6.0, 7.91, 36.97], [6.0, 3.9, 36.97], [6.0, 1.9, 35.55], [2.02, 1.9, 35.55], [4.01, 5.85, 34.12], [4.01, 1.97, 34.12], [4.01, 7.92, 32.86], [4.01, 3.91, 32.54], [2.02, 3.9, 31.04], [2.02, 7.92, 31.49], [5.99, 1.62, 29.8], [2.02, 1.63, 29.8], [3.99, 7.86, 28.84]], "largest_force_eV_per_A": 0.022}, "notes_on_the_results": {"warnings": ["AlAs's bare levels, and so the dipole, are those of its partly filled plane, and may be far from a real surface's. So may the line-up, where the crystals hardly bond.", "The joined cell has rearranged, moving an atom of Al in AlAs by 2.1 Å, and another search could end elsewhere.", "Alone, the slab of AlAs has rearranged, moving an atom of Al by 1.4 Å. Its bare levels are that slab's, and the work is measured against it."]}, "run_times": ["structure search with the learned potential PET-MAD and D3 (120 atoms): 203 s on 16 vCPUs (AMD EPYC).", "r²SCAN+rVV10 potentials and edges of a bulk crystal in our DFT code, 2 runs (2 to 4 atoms): 4 to 5 s each on 16 vCPUs (AMD EPYC).", "HSE06 band edges of a bulk crystal in our DFT code, 2 runs (2 to 4 atoms): 5 to 6 s each on 16 vCPUs (AMD EPYC).", "r²SCAN+rVV10 relaxation of a slab in our DFT code, 5 runs (56 to 120 atoms): 26 to 493 s each on 16 vCPUs (AMD EPYC).", "r²SCAN+rVV10 single point of a slab in our DFT code, 5 runs (56 to 120 atoms): 58 to 407 s each on 16 vCPUs (AMD EPYC, Intel Xeon)."]}